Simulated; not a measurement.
{"subject": "Diffusion of the Si interstitial along the Σ9 (221)[1-10] symmetric tilt boundary of CoSi2 (fluorite)", "series": ["Interstitials diffusing along the Σ9 (221)[1-10] symmetric tilt boundary of CoSi2 (fluorite), in which the moving element changes", "Diffusion of the Si interstitial along grain boundaries of CoSi2 (fluorite), in which the boundary changes"], "method": "Plane-wave PAW r²SCAN, at a cutoff of 510 eV, with no spin–orbit coupling, zero-point energy, tunnelling or entropy. The periodic cell has 252 sites and one defect, 11.3 Å from its images. Its size is fixed, as are the atoms at its second boundary, 12.5 Å away. The perfect crystal's cell has 96 sites, and meshes that are about as dense. The perfect crystal's lowest form was also relaxed in r²SCAN in a cell of 324 sites. That changes its lowest energy by -0.23 eV in r²SCAN, and the segregation energies count from there. PBEsol and RPBE take r²SCAN's change. The perfect crystal's barriers are still the smaller cell's. A learned potential proposed the defect's forms and the hops between them, some of several atoms at once, within about 4.5 Å of the boundary. An optimiser of ours then relaxed on r²SCAN's forces the forms that might be lowest, and the forms and saddles of the lowest routes, aiming at 0.03 eV/Å, on 4 k-points and with a Gaussian smearing of 0.25 eV. Those runs had no spin. Hops in which atoms pass from site to site in a ring round the cell, or that take an antisite about half its width from the rest of the defect, were left out. Each relaxed hop was traced from end to end, in steps that move no atom by more than about 1 Å, so a short one may have no points but its ends and its top. No frequencies were calculated. Each energy is a single point on 20 k-points, with a search for lower electronic states, extrapolated from a smearing of 0.15 eV. There the program solves a few k-points and interpolates to the rest, and the search's trials take a coarser mesh. The other methods are such single points on r²SCAN's deciding structures, on 20 k-points, scaled to their own volume of CoSi2: PBEsol (390 eV, lengths × 0.9993) and RPBE (390 eV, lengths × 1.0144). Lengths, charges and moments are r²SCAN's. A route is a chain of hops that carries the defect on without end, at least partly along the named direction, and its migration barrier is its highest point over that defect's lowest form. Forms with Si on the other element's site, beside an extra atom of that, were sought too, and a barrier counts from one if it's lowest. Hops to them weren't sought systematically, though any that turned up count, and that atom wasn't followed away. The clean boundary has the crystal's composition, and a strongly bound defect may mean that a real one doesn't. Each migration barrier counts from the lowest state in its own cell, so where the boundary binds the mover it can have a higher one than the crystal and still carry more.", "known_errors": "In random cases without a gap, a second search, twice as hard and on another potential, changed the easiest direction's value by 0.03 eV on average (2% of the mean value), and by over 0.1 eV in 4 of 32, and the other direction's by 0.02 eV on average (1% of the mean value), and by over 0.1 eV in 3 of 32. In tests, mostly of metals' grain boundaries, a new search in a cell of about twice the area changed the easiest direction's value by 0.15 eV on average (8% of the mean value), and by over 0.1 eV in 7 of 12, and the other direction's by 0.13 eV on average (6% of the mean value), and by over 0.1 eV in 3 of 11. One ordered boundary or interface at 0 K isn't a real one, which is more disordered and has many routes. ", "lab_check": "Too few measurements could be compared to pass or fail our migration barriers in conducting compounds. The mean error of r²SCAN was 1.56 eV for 3 loosely measured activation energies of guests in films of TiN (205% of their size, with all of ours too high). Such measurements disagree widely, and a film may have open gaps between its grains.", "clean_boundary": {"method": "r²SCAN", "crystal": "fluorite", "sigma": 9, "disorientation_deg": 38.94, "energy_J_m2": 0.974, "excess_volume_A": 0.09, "work_of_separation_J_m2": 2.75, "roomiest_hole_radius_A": 2.41, "roomiest_hole_radius_in_the_bulk_A": 2.3, "repeat_in_coincidence_cells": 1, "found_by": "A search of 718 trials on interatomic potentials, ranked by the learned PET-MAD, varied the grains' slide, the boundary's number of atoms and its repeat, at the crystal's composition. r²SCAN relaxed the lowest candidates, and this is the lowest of those that ended soundly, or the simplest that ties with it. Another form lies within 3% of its energy."}, "doubts": ["Some of these results are doubtful; see the notes after them."], "in_the_perfect_crystal": [{"defect": "the Si interstitial", "searched": {"PET-MAD": {"starts": 61, "forms": 1, "paths": 4}, "r²SCAN": {"forms": 4, "paths": 1}}, "forms": [{"form": "A", "antisites": ["Si on Co"], "atoms_between_sites": ["Co"], "Si_atom_farthest_off_a_site": {"neighbours_A": {"Si": [2.44, 2.45, 2.45, 2.45, 2.45, 2.46, 2.46, 2.46]}, "next_atom_beyond_those_A": 3.72, "Voronoi_volume_A3": 12.7, "from_the_nearest_Si_site_A": 2.3, "Bader_charge_e": -0.79}, "host_atoms_well_off_their_sites": 2, "over_the_lowest_form_eV": {"r²SCAN": 0.0}}, {"form": "B", "antisites": ["Si on Co"], "atoms_between_sites": ["Co"], "Si_atom_farthest_off_a_site": {"neighbours_A": {"Co": [2.23], "Si": [2.41, 2.41, 2.41, 2.42, 2.58, 2.58, 2.59, 2.59]}, "next_atom_beyond_those_A": 3.72, "Voronoi_volume_A3": 12.5, "from_the_nearest_Si_site_A": 2.28, "Bader_charge_e": -0.43}, "host_atoms_well_off_their_sites": 2, "over_the_lowest_form_eV": {"r²SCAN": 0.09}}, {"form": "C", "atoms_between_sites": ["Si"], "Si_atom_farthest_off_a_site": {"neighbours_A": {"Si": [2.47, 2.47, 2.47, 2.47, 2.47, 2.48, 2.48, 2.48], "Co": [2.54, 2.54, 2.54, 2.54, 2.54, 2.55]}, "next_atom_beyond_those_A": 4.4, "Voronoi_volume_A3": 10.5, "from_the_nearest_Si_site_A": 2.3, "Bader_charge_e": 0.46}, "host_atoms_well_off_their_sites": 1, "over_the_lowest_form_eV": {"r²SCAN": 0.97}}], "main_hops": [{"hop": 1, "between_forms": ["C", "C"], "atoms_that_move_A": [["Si", 2.25], ["Si", 2.25]], "Si_at_the_top": {"neighbours_A": {"Co": [2.12, 2.23, 2.23], "Si": [2.2, 2.3, 2.3]}, "next_atom_beyond_those_A": 2.6, "Voronoi_volume_A3": 11.8}, "top_over_its_two_ends_eV": {"r²SCAN": [2.06, 2.06]}, "top_over_the_lowest_form_eV": {"r²SCAN": 3.03}}], "lowest_route_in_any_direction": {"hops_in_a_repeat": 1, "repeat_A": 3.76, "highest_hop": 1, "migration_barrier_eV": {"r²SCAN": 3.03, "PBEsol": 2.78, "RPBE": 2.61}}}], "at_the_boundary": [{"defect": "the Si interstitial", "searched": {"PET-MAD": {"starts": 229, "forms": 25, "paths": 720}, "r²SCAN": {"forms": 10, "paths": 8, "further_tops_looked_at": 28}}, "forms": [{"form": "A", "atoms_between_sites": ["Si"], "Si_atom_farthest_off_a_site": {"height_A": 0.25, "neighbours_A": {"Co": [2.22, 2.29, 2.44, 2.44], "Si": [2.35, 2.53, 2.58, 2.58, 2.59, 2.59]}, "next_atom_beyond_those_A": 3.02, "Voronoi_volume_A3": 12.0, "from_the_nearest_Si_site_A": 2.14, "Bader_charge_e": 0.37}, "host_atoms_well_off_their_sites": 1, "over_the_lowest_form_eV": {"r²SCAN": 0.0}}, {"form": "B", "antisites": ["Si on Co"], "atoms_between_sites": ["Co"], "Si_atom_farthest_off_a_site": {"height_A": 1.64, "neighbours_A": {"Co": [2.33], "Si": [2.35, 2.36, 2.37, 2.62, 2.62, 2.73, 2.76, 2.76, 2.77]}, "next_atom_beyond_those_A": 3.71, "Voronoi_volume_A3": 13.7, "from_the_nearest_Si_site_A": 2.17, "Bader_charge_e": -0.18}, "host_atoms_well_off_their_sites": 2, "over_the_lowest_form_eV": {"r²SCAN": 0.04}}, {"form": "C", "antisites": ["Si on Co"], "atoms_between_sites": ["Co"], "Si_atom_farthest_off_a_site": {"height_A": 1.69, "neighbours_A": {"Co": [2.36], "Si": [2.36, 2.37, 2.38, 2.57, 2.6, 2.71, 2.8, 2.81, 2.95]}, "next_atom_beyond_those_A": 3.71, "Voronoi_volume_A3": 13.9, "from_the_nearest_Si_site_A": 2.16, "Bader_charge_e": -0.2}, "host_atoms_well_off_their_sites": 2, "over_the_lowest_form_eV": {"r²SCAN": 0.08}}, {"form": "D", "antisites": ["Si on Co"], "atoms_between_sites": ["Co"], "Si_atom_farthest_off_a_site": {"height_A": 1.65, "neighbours_A": {"Si": [2.34, 2.36, 2.36, 2.6, 2.61, 2.71, 2.74, 2.76, 3.0], "Co": [2.37]}, "next_atom_beyond_those_A": 3.7, "Voronoi_volume_A3": 13.8, "from_the_nearest_Si_site_A": 2.19, "Bader_charge_e": -0.23}, "host_atoms_well_off_their_sites": 2, "over_the_lowest_form_eV": {"r²SCAN": 0.22}}, {"form": "E", "antisites": ["Si on Co"], "atoms_between_sites": ["Co"], "Si_atom_farthest_off_a_site": {"height_A": 0.59, "neighbours_A": {"Co": [2.14], "Si": [2.29, 2.38, 2.44, 2.46, 2.51, 2.6, 2.6]}, "next_atom_beyond_those_A": 2.99, "Voronoi_volume_A3": 12.5, "from_the_nearest_Si_site_A": 2.14, "Bader_charge_e": -0.13}, "host_atoms_well_off_their_sites": 2, "over_the_lowest_form_eV": {"r²SCAN": 0.27}}, {"form": "F", "antisites": ["Si on Co"], "atoms_between_sites": ["Co"], "Si_atom_farthest_off_a_site": {"height_A": 0.59, "neighbours_A": {"Co": [2.14], "Si": [2.29, 2.38, 2.45, 2.46, 2.51, 2.6, 2.6]}, "next_atom_beyond_those_A": 2.98, "Voronoi_volume_A3": 12.5, "from_the_nearest_Si_site_A": 2.14, "Bader_charge_e": -0.13}, "host_atoms_well_off_their_sites": 2, "over_the_lowest_form_eV": {"r²SCAN": 0.27}}, {"form": "G", "antisites": ["Si on Co"], "atoms_between_sites": ["Co", "Si"], "Si_atom_farthest_off_a_site": {"height_A": 0.12, "neighbours_A": {"Co": [2.17, 2.37], "Si": [2.26, 2.35, 2.5, 2.63, 2.72]}, "next_atom_beyond_those_A": 2.84, "Voronoi_volume_A3": 13.7, "from_the_nearest_Si_site_A": 2.0}, "host_atoms_well_off_their_sites": 2, "over_the_lowest_form_eV": {"r²SCAN": 0.31}}, {"form": "H", "atoms_between_sites": ["Si", "Si"], "Si_atom_farthest_off_a_site": {"height_A": 0.16, "neighbours_A": {"Co": [2.16, 2.25, 2.44], "Si": [2.26, 2.36, 2.47, 2.62]}, "next_atom_beyond_those_A": 2.8, "Voronoi_volume_A3": 13.1, "from_the_nearest_Si_site_A": 1.26}, "host_atoms_well_off_their_sites": 2, "over_the_lowest_form_eV": {"r²SCAN": 0.59}}, {"form": "I", "atoms_between_sites": ["Si"], "Si_atom_farthest_off_a_site": {"height_A": 0.88, "neighbours_A": {"Si": [2.34, 2.4, 2.52, 2.59, 2.65, 2.79, 2.84, 2.91], "Co": [2.4, 2.41, 2.41, 2.64]}, "next_atom_beyond_those_A": 3.09, "Voronoi_volume_A3": 12.3, "from_the_nearest_Si_site_A": 1.88, "Bader_charge_e": 0.33}, "host_atoms_well_off_their_sites": 1, "over_the_lowest_form_eV": {"r²SCAN": 0.86}}, {"form": "J", "atoms_between_sites": ["Co", "Si", "Si"], "Si_atom_farthest_off_a_site": {"height_A": 0.25, "neighbours_A": {"Co": [2.23, 2.3, 2.39, 2.49], "Si": [2.37, 2.46, 2.47, 2.51, 2.75, 2.83, 2.84]}, "next_atom_beyond_those_A": 3.12, "Voronoi_volume_A3": 12.0, "from_the_nearest_Si_site_A": 2.08, "Bader_charge_e": 0.31}, "host_atoms_well_off_their_sites": 2, "over_the_lowest_form_eV": {"r²SCAN": 1.06}}], "main_hops": [{"hop": 1, "between_forms": ["A", "H"], "atoms_that_move_A": [["Si", 1.36], ["Si", 0.87]], "Si_at_the_top": {"height_A": 0.23, "neighbours_A": {"Co": [2.16, 2.24, 2.31], "Si": [2.29, 2.36, 2.39]}, "next_atom_beyond_those_A": 2.97, "Voronoi_volume_A3": 13.1, "Bader_charge_e": 0.46}, "top_over_its_two_ends_eV": {"r²SCAN": [0.73, 0.14]}, "top_over_the_lowest_form_eV": {"r²SCAN": 0.73}}, {"hop": 2, "between_forms": ["A", "H"], "atoms_that_move_A": [["Si", 1.26]], "Si_at_the_top": {"height_A": 0.22, "neighbours_A": {"Co": [2.15, 2.24, 2.31], "Si": [2.29, 2.36, 2.38]}, "next_atom_beyond_those_A": 3.0, "Voronoi_volume_A3": 13.1, "Bader_charge_e": 0.46}, "top_over_its_two_ends_eV": {"r²SCAN": [0.73, 0.14]}, "top_over_the_lowest_form_eV": {"r²SCAN": 0.73}}, {"hop": 3, "between_forms": ["A", "I"], "atoms_that_move_A": [["Si", 1.19]], "Si_at_the_top": {"height_A": 0.72, "neighbours_A": {"Co": [2.36, 2.38, 2.43, 2.94], "Si": [2.39, 2.46, 2.49, 2.51, 2.62, 2.76, 2.92, 2.96]}, "next_atom_beyond_those_A": 3.04, "Voronoi_volume_A3": 12.3, "Bader_charge_e": 0.34}, "top_over_its_two_ends_eV": {"r²SCAN": [0.86, 0.0]}, "top_over_the_lowest_form_eV": {"r²SCAN": 0.86}}, {"hop": 4, "between_forms": ["E", "J"], "atoms_that_move_A": [["Si", 1.72], ["Si", 1.51]], "Si_at_the_top": {"height_A": 0.22, "neighbours_A": {"Co": [2.15, 2.2, 2.29], "Si": [2.28, 2.4, 2.57]}, "next_atom_beyond_those_A": 2.78, "Voronoi_volume_A3": 12.6, "Bader_charge_e": 0.3}, "top_over_its_two_ends_eV": {"r²SCAN": [1.11, 0.32]}, "top_over_the_lowest_form_eV": {"r²SCAN": 1.38}}, {"hop": 5, "between_forms": ["E", "I"], "atoms_that_move_A": [["Co", 1.96], ["Si", 1.82], ["Si", 1.72]], "Co_at_the_top": {"height_A": 0.12, "neighbours_A": {"Si": [2.18, 2.21, 2.24, 2.35, 2.46, 2.6], "Co": [2.59]}, "next_atom_beyond_those_A": 2.78, "Voronoi_volume_A3": 12.8, "Bader_charge_e": -0.6}, "top_over_its_two_ends_eV": {"r²SCAN": [1.13, 0.55]}, "top_over_the_lowest_form_eV": {"r²SCAN": 1.4}}, {"hop": 6, "between_forms": ["J", "A"], "atoms_that_move_A": [["Co", 2.77]], "Co_at_the_top": {"height_A": 0.08, "neighbours_A": {"Si": [2.15, 2.17, 2.22, 2.36, 2.56], "Co": [2.47]}, "next_atom_beyond_those_A": 2.82, "Voronoi_volume_A3": 12.9, "Bader_charge_e": -0.61}, "top_over_its_two_ends_eV": {"r²SCAN": [0.61, 1.67]}, "top_over_the_lowest_form_eV": {"r²SCAN": 1.67}}], "lowest_route_along_[1-10]": {"hops_in_a_repeat": 2, "repeat_A": {"[1-10]": 3.76, "[11-4]": 0.0}, "highest_hop": 2, "migration_barrier_eV": {"r²SCAN": 0.73, "PBEsol": 0.73, "RPBE": 0.6}}, "lowest_route_along_[11-4]": {"hops_in_a_repeat": 8, "repeat_A": {"[1-10]": 15.04, "[11-4]": 11.28}, "highest_hop": 6, "migration_barrier_eV": {"r²SCAN": 1.67, "PBEsol": 1.5, "RPBE": 1.44}}}], "result": {"in the perfect crystal": {"migration_barrier_eV": {"r²SCAN": 3.03, "PBEsol": 2.78, "RPBE": 2.61}}, "along [1-10]": {"migration_barrier_eV": {"r²SCAN": 0.73, "PBEsol": 0.73, "RPBE": 0.6}}, "along [11-4]": {"migration_barrier_eV": {"r²SCAN": 1.67, "PBEsol": 1.5, "RPBE": 1.44}}, "segregation_energy_eV_negative_if_bound": {"r²SCAN": -0.19, "PBEsol": -0.41, "RPBE": -0.31}, "easiest_top_over_the_lowest_state_in_the_perfect_crystal_eV": {"r²SCAN": 0.54, "PBEsol": 0.32, "RPBE": 0.29}, "easiest_direction_less_the_perfect_crystal_eV": {"r²SCAN": -2.3, "PBEsol": -2.05, "RPBE": -2.01}, "agreement": "The methods agree on the sign. In r²SCAN, PBEsol and RPBE the migration barrier is lower along the boundary. They span 0.29 eV, or 13% of the largest.", "with_the_segregation_energy_counted": {"about": "That difference plus the segregation energy is the change in the activation energy of the flux that this defect carries, while it's dilute and in equilibrium with the perfect crystal. A strongly bound one soon fills its sites, and then gains less. Another defect may carry more.", "easiest_direction_less_the_perfect_crystal_eV": {"r²SCAN": -2.49, "PBEsol": -2.47, "RPBE": -2.32}, "agreement": "The methods agree on the sign. In r²SCAN, PBEsol and RPBE that flux has a lower activation energy along the boundary. They span 0.17 eV, or 7% of the largest."}, "log10_rates": {"about": "The common logarithm of (kT/h) exp(−E/kT), per second, with that migration barrier as E. The prefactor is assumed, and entropies and correlation are left out, so it may be off by a few powers of ten. It's for a defect that is already there.", "at_100_C": {"easiest direction": {"r²SCAN": 3.0, "PBEsol": 3.0, "RPBE": 4.8, "spread": 1.8}, "perfect crystal": {"r²SCAN": -28.0, "PBEsol": -24.7, "RPBE": -22.4, "spread": 5.6}}, "at_400_C": {"easiest direction": {"r²SCAN": 7.7, "PBEsol": 7.7, "RPBE": 8.7, "spread": 1.0}, "perfect crystal": {"r²SCAN": -9.5, "PBEsol": -7.7, "RPBE": -6.4, "spread": 3.1}}}}, "structures": {"of": "the Si interstitial, at the boundary, relaxed in r²SCAN", "cell_A": [[11.276, 0.0, 0.0], [0.0, 11.276, 0.0], [0.0, 0.0, 24.9794]], "boundary_at_z_A": 12.49, "symbols": "Co Co Co Co Co Co Co Co Co Co Co Co Si Si Si Si Si Si Si Si Si Si Si Si Si Si Si Si Si Si Si Si Si Si Si Si Si Si Si Si Si Si Co Co Co Co Co Co Co Co Co Co Co Co Co Co Co Co Co Co Co Co Co Co Co Co Co Co Co Co Co Co Co Co Co Co Co Co Co Co Co Co Co Co Co Co Co Co Co Co Co Co Co Co Co Co Co Co Co Co Co Co Co Co Co Co Co Co Co Co Co Co Co Co Si Si Si Si Si Si Si Si Si Si Si Si Si Si Si Si Si Si Si Si Si Si Si Si Si Si Si Si Si Si Si Si Si Si Si Si Si Si Si Si Si Si Si Si Si Si Si Si Si Si Si Si Si Si Si Si Si Si Si Si Si Si Si Si Si Si Si Si Si Si Si Si Si Si Si Si Si Si Si Si Si Si Si Si Si Si Si Si Si Si Si Si Si Si Si Si Si Si Si Si Si Si Si Si Si Si Si Si Si Si Si Si Si Si Si Si Si Si Si Si Si Si Si Si Si Si Si Si Si Si Si Si Si Si Si Si Si Si Si", "lowest_form_A": [[2.82, 4.99, 0.6], [0.94, 8.1, 1.35], [0.94, 2.46, 23.63], [2.82, 10.62, 24.38], [6.58, 4.99, 0.6], [4.7, 8.1, 1.35], [4.7, 2.46, 23.63], [6.58, 10.62, 24.38], [10.34, 4.99, 0.6], [8.46, 8.1, 1.35], [8.46, 2.46, 23.63], [10.34, 10.62, 24.38], [0.94, 6.16, 0.24], [0.94, 3.66, 0.82], [2.82, 9.24, 1.07], [2.82, 6.86, 1.88], [0.94, 1.26, 1.99], [0.94, 6.9, 22.99], [2.82, 1.22, 23.1], [2.82, 3.6, 23.9], [0.94, 9.29, 24.16], [0.94, 0.52, 24.74], [4.7, 6.16, 0.24], [4.7, 3.66, 0.82], [6.58, 9.24, 1.07], [6.58, 6.86, 1.88], [4.7, 1.26, 1.99], [4.7, 6.9, 22.99], [6.58, 1.22, 23.1], [6.58, 3.6, 23.9], [4.7, 9.29, 24.16], [4.7, 0.52, 24.74], [8.46, 6.16, 0.24], [8.46, 3.66, 0.82], [10.34, 9.24, 1.07], [10.34, 6.86, 1.88], [8.46, 1.26, 1.99], [8.46, 6.9, 22.99], [10.34, 1.22, 23.1], [10.34, 3.6, 23.9], [8.46, 9.29, 24.16], [8.46, 0.52, 24.74], [2.82, 0.01, 2.09], [0.94, 3.14, 3.1], [2.82, 6.28, 4.08], [0.95, 9.43, 4.87], [2.82, 1.29, 5.74], [0.93, 4.39, 6.73], [2.83, 7.57, 7.61], [0.96, 10.66, 8.41], [2.86, 2.54, 9.38], [0.98, 5.73, 10.29], [2.91, 8.96, 11.32], [0.66, 0.85, 11.73], [0.95, 6.23, 13.07], [2.83, 3.1, 13.88], [0.96, 11.2, 14.41], [2.82, 8.09, 15.62], [0.96, 4.98, 16.61], [2.82, 1.8, 17.36], [0.94, 9.99, 18.24], [2.83, 6.87, 19.24], [0.94, 3.74, 20.1], [2.82, 0.61, 20.91], [0.94, 8.77, 21.87], [2.82, 5.64, 22.87], [6.58, 0.01, 2.09], [4.7, 3.14, 3.1], [6.58, 6.28, 4.08], [4.7, 9.43, 4.86], [6.59, 1.29, 5.74], [4.7, 4.41, 6.7], [6.58, 7.57, 7.61], [4.71, 10.7, 8.34], [6.56, 2.54, 9.38], [4.71, 5.71, 10.3], [6.51, 8.96, 11.32], [4.71, 0.59, 11.95], [4.71, 6.19, 13.09], [6.59, 3.1, 13.88], [4.71, 11.13, 14.6], [6.6, 8.09, 15.62], [4.71, 4.97, 16.58], [6.59, 1.8, 17.36], [4.71, 9.98, 18.29], [6.58, 6.87, 19.24], [4.7, 3.74, 20.09], [6.58, 0.61, 20.91], [4.7, 8.77, 21.88], [6.58, 5.64, 22.87], [10.34, 0.01, 2.1], [8.46, 3.14, 3.1], [10.34, 6.28, 4.07], [8.46, 9.43, 4.87], [10.34, 1.28, 5.77], [8.48, 4.39, 6.73], [10.34, 7.53, 7.58], [8.46, 10.66, 8.41], [10.35, 2.48, 9.48], [8.44, 5.73, 10.3], [10.35, 8.81, 11.14], [8.76, 0.85, 11.73], [8.47, 6.23, 13.07], [10.35, 3.19, 14.05], [8.46, 11.2, 14.41], [10.35, 8.09, 15.61], [8.46, 4.98, 16.61], [10.35, 1.78, 17.37], [8.47, 9.99, 18.24], [10.34, 6.87, 19.23], [8.46, 3.74, 20.1], [10.34, 0.61, 20.92], [8.46, 8.77, 21.87], [10.34, 5.64, 22.87], [0.94, 9.99, 2.7], [2.82, 4.39, 2.75], [2.82, 1.89, 3.56], [0.94, 7.51, 3.61], [2.82, 10.68, 4.39], [0.94, 5.01, 4.5], [0.94, 2.55, 5.35], [2.83, 8.17, 5.38], [0.95, 0.02, 6.21], [2.82, 5.67, 6.28], [0.94, 8.79, 7.08], [2.83, 3.15, 7.12], [2.84, 0.68, 7.95], [0.96, 6.3, 8.04], [2.82, 9.45, 8.89], [0.95, 3.8, 8.92], [1.01, 1.3, 9.6], [2.84, 7.02, 9.79], [2.84, 4.46, 10.45], [0.93, 10.08, 10.6], [0.99, 7.7, 11.45], [2.81, 2.04, 11.67], [2.83, 5.01, 12.73], [2.84, 7.5, 13.36], [0.92, 2.03, 13.58], [0.98, 4.39, 14.41], [2.8, 9.92, 14.48], [2.83, 1.21, 15.2], [0.95, 6.83, 15.24], [0.94, 9.35, 16.07], [2.83, 3.74, 16.13], [0.96, 0.56, 16.88], [2.84, 6.23, 17.02], [2.83, 8.71, 17.86], [0.95, 3.07, 17.89], [2.82, 11.23, 18.73], [0.95, 5.63, 18.78], [2.82, 2.48, 19.58], [0.94, 8.14, 19.63], [0.94, 10.62, 20.47], [2.82, 5.0, 20.58], [0.94, 1.84, 21.37], [2.82, 7.5, 21.41], [2.82, 10.01, 22.24], [0.94, 4.34, 22.26], [4.7, 9.99, 2.7], [6.58, 4.4, 2.75], [6.58, 1.89, 3.56], [4.7, 7.51, 3.61], [6.58, 10.68, 4.39], [4.7, 5.02, 4.49], [4.7, 2.55, 5.34], [6.58, 8.17, 5.38], [4.7, 0.04, 6.16], [6.59, 5.67, 6.28], [4.7, 8.81, 7.06], [6.58, 3.15, 7.12], [6.58, 0.68, 7.95], [4.71, 6.3, 8.04], [6.59, 9.45, 8.89], [4.71, 3.82, 8.89], [4.71, 1.29, 9.76], [6.58, 7.02, 9.79], [6.58, 4.46, 10.45], [4.71, 10.14, 10.41], [4.71, 7.61, 11.44], [6.61, 2.04, 11.67], [6.97, 10.96, 12.32], [6.6, 5.01, 12.73], [6.59, 7.5, 13.36], [4.71, 1.98, 13.62], [4.71, 4.35, 14.39], [6.62, 9.92, 14.47], [6.59, 1.21, 15.2], [4.71, 6.83, 15.24], [4.71, 9.32, 16.14], [6.59, 3.74, 16.13], [4.71, 0.55, 16.92], [6.58, 6.23, 17.02], [6.59, 8.71, 17.86], [4.71, 3.07, 17.88], [6.58, 11.23, 18.73], [4.71, 5.62, 18.77], [6.58, 2.48, 19.59], [4.7, 8.13, 19.65], [4.7, 10.63, 20.49], [6.58, 5.0, 20.58], [4.7, 1.84, 21.37], [6.58, 7.5, 21.41], [6.58, 10.01, 22.24], [4.7, 4.34, 22.26], [8.46, 9.99, 2.7], [10.34, 4.39, 2.75], [10.34, 1.88, 3.58], [8.46, 7.51, 3.61], [10.34, 10.68, 4.41], [8.46, 5.01, 4.5], [8.47, 2.55, 5.35], [10.34, 8.18, 5.36], [8.46, 0.02, 6.21], [10.34, 5.66, 6.26], [8.47, 8.79, 7.08], [10.34, 3.12, 7.17], [10.34, 0.65, 7.97], [8.46, 6.3, 8.04], [10.35, 9.43, 8.85], [8.47, 3.8, 8.92], [8.41, 1.3, 9.6], [10.35, 6.98, 9.75], [10.35, 4.51, 10.47], [8.49, 10.08, 10.6], [8.43, 7.7, 11.45], [10.35, 2.49, 11.88], [10.35, 10.68, 12.33], [10.35, 5.02, 12.78], [10.35, 7.55, 13.3], [8.5, 2.03, 13.58], [8.44, 4.39, 14.41], [10.35, 9.92, 14.48], [10.35, 1.21, 15.2], [8.47, 6.83, 15.24], [8.47, 9.35, 16.07], [10.35, 3.76, 16.23], [8.46, 0.56, 16.88], [10.35, 6.24, 17.02], [10.35, 8.71, 17.86], [8.46, 3.07, 17.89], [10.34, 11.22, 18.74], [8.46, 5.63, 18.78], [10.34, 2.48, 19.59], [8.46, 8.14, 19.63], [8.46, 10.62, 20.47], [10.34, 5.0, 20.58], [8.46, 1.84, 21.37], [10.34, 7.5, 21.41], [10.34, 10.01, 22.24], [8.46, 4.34, 22.26], [2.45, 10.96, 12.32], [4.71, 9.78, 12.74]], "top_of_the_easiest_route_A": [[2.82, 4.99, 0.6], [0.94, 8.1, 1.35], [0.94, 2.46, 23.63], [2.82, 10.62, 24.38], [6.58, 4.99, 0.6], [4.7, 8.1, 1.35], [4.7, 2.46, 23.63], [6.58, 10.62, 24.38], [10.34, 4.99, 0.6], [8.46, 8.1, 1.35], [8.46, 2.46, 23.63], [10.34, 10.62, 24.38], [0.94, 6.16, 0.24], [0.94, 3.66, 0.82], [2.82, 9.24, 1.07], [2.82, 6.86, 1.88], [0.94, 1.26, 1.99], [0.94, 6.9, 22.99], [2.82, 1.22, 23.1], [2.82, 3.6, 23.9], [0.94, 9.29, 24.16], [0.94, 0.52, 24.74], [4.7, 6.16, 0.24], [4.7, 3.66, 0.82], [6.58, 9.24, 1.07], [6.58, 6.86, 1.88], [4.7, 1.26, 1.99], [4.7, 6.9, 22.99], [6.58, 1.22, 23.1], [6.58, 3.6, 23.9], [4.7, 9.29, 24.16], [4.7, 0.52, 24.74], [8.46, 6.16, 0.24], [8.46, 3.66, 0.82], [10.34, 9.24, 1.07], [10.34, 6.86, 1.88], [8.46, 1.26, 1.99], [8.46, 6.9, 22.99], [10.34, 1.22, 23.1], [10.34, 3.6, 23.9], [8.46, 9.29, 24.16], [8.46, 0.52, 24.74], [2.82, 0.01, 2.09], [0.94, 3.14, 3.1], [2.81, 6.27, 4.07], [0.94, 9.42, 4.86], [2.81, 1.28, 5.74], [0.92, 4.37, 6.72], [2.82, 7.53, 7.58], [0.92, 10.66, 8.37], [2.83, 2.52, 9.37], [0.94, 5.69, 10.24], [2.78, 8.91, 11.15], [0.6, 0.86, 11.73], [0.99, 6.23, 13.05], [2.85, 3.13, 13.89], [0.99, 11.22, 14.44], [2.85, 8.1, 15.58], [0.99, 5.0, 16.6], [2.83, 1.83, 17.39], [0.97, 9.99, 18.23], [2.84, 6.88, 19.22], [0.96, 3.77, 20.11], [2.82, 0.62, 20.91], [0.95, 8.77, 21.87], [2.82, 5.64, 22.88], [6.58, 0.01, 2.09], [4.7, 3.14, 3.1], [6.57, 6.28, 4.08], [4.69, 9.42, 4.86], [6.57, 1.28, 5.74], [4.69, 4.4, 6.72], [6.56, 7.56, 7.63], [4.69, 10.66, 8.36], [6.56, 2.5, 9.38], [4.7, 5.72, 10.36], [6.56, 9.02, 11.33], [4.4, 0.82, 11.75], [4.75, 6.26, 13.08], [6.63, 3.08, 13.85], [4.71, 11.19, 14.71], [6.62, 8.12, 15.64], [4.74, 4.99, 16.56], [6.61, 1.84, 17.4], [4.72, 9.99, 18.3], [6.6, 6.88, 19.24], [4.71, 3.76, 20.1], [6.59, 0.62, 20.92], [4.7, 8.77, 21.88], [6.58, 5.64, 22.88], [10.34, 0.01, 2.1], [8.45, 3.14, 3.1], [10.33, 6.27, 4.07], [8.45, 9.42, 4.86], [10.33, 1.28, 5.76], [8.45, 4.38, 6.73], [10.32, 7.51, 7.55], [8.44, 10.65, 8.37], [10.31, 2.46, 9.49], [8.4, 5.71, 10.31], [10.32, 8.78, 11.08], [8.95, 0.92, 11.63], [8.49, 6.25, 13.08], [10.38, 3.22, 14.06], [8.54, 11.22, 14.65], [10.38, 8.08, 15.6], [8.47, 4.99, 16.6], [10.38, 1.82, 17.42], [8.49, 9.99, 18.28], [10.36, 6.88, 19.23], [8.47, 3.76, 20.11], [10.35, 0.61, 20.92], [8.46, 8.77, 21.88], [10.34, 5.64, 22.88], [0.94, 9.99, 2.7], [2.82, 4.39, 2.75], [2.82, 1.88, 3.56], [0.93, 7.5, 3.61], [2.81, 10.67, 4.39], [0.93, 5.0, 4.5], [0.93, 2.54, 5.34], [2.82, 8.16, 5.36], [0.93, 0.02, 6.18], [2.8, 5.64, 6.26], [0.93, 8.77, 7.06], [2.82, 3.13, 7.11], [2.81, 0.65, 7.94], [0.94, 6.28, 8.01], [2.78, 9.43, 8.84], [0.91, 3.78, 8.9], [0.97, 1.28, 9.59], [2.81, 6.99, 9.76], [2.8, 4.45, 10.44], [0.88, 10.07, 10.55], [0.94, 7.66, 11.39], [2.6, 2.15, 11.69], [2.89, 5.04, 12.72], [2.85, 7.57, 13.29], [0.94, 2.03, 13.6], [1.01, 4.41, 14.41], [2.87, 9.94, 14.38], [2.84, 1.23, 15.22], [0.99, 6.84, 15.22], [1.0, 9.37, 16.04], [2.86, 3.75, 16.13], [0.98, 0.58, 16.89], [2.86, 6.26, 17.0], [2.84, 8.72, 17.84], [0.97, 3.1, 17.91], [2.84, 11.24, 18.73], [0.96, 5.64, 18.78], [2.84, 2.5, 19.6], [0.96, 8.15, 19.63], [0.95, 10.63, 20.47], [2.83, 5.01, 20.58], [0.95, 1.85, 21.37], [2.83, 7.5, 21.41], [2.82, 10.02, 22.24], [0.95, 4.34, 22.27], [4.7, 9.99, 2.7], [6.57, 4.39, 2.75], [6.58, 1.88, 3.56], [4.69, 7.5, 3.61], [6.57, 10.67, 4.39], [4.69, 5.01, 4.5], [4.69, 2.55, 5.34], [6.57, 8.16, 5.38], [4.69, 0.02, 6.17], [6.57, 5.67, 6.28], [4.68, 8.78, 7.06], [6.56, 3.13, 7.12], [6.56, 0.64, 7.93], [4.69, 6.28, 8.06], [6.56, 9.46, 8.92], [4.69, 3.82, 8.92], [4.7, 1.27, 9.6], [6.55, 7.03, 9.82], [6.56, 4.4, 10.48], [4.6, 10.11, 10.5], [4.68, 7.72, 11.46], [6.64, 1.91, 11.7], [7.61, 10.8, 12.58], [6.62, 5.04, 12.73], [6.61, 7.57, 13.36], [4.74, 1.97, 13.6], [4.75, 4.37, 14.36], [6.65, 10.05, 14.67], [6.62, 1.25, 15.24], [4.74, 6.86, 15.23], [4.71, 9.33, 16.15], [6.61, 3.74, 16.11], [4.72, 0.59, 16.98], [6.6, 6.25, 17.02], [6.6, 8.73, 17.88], [4.72, 3.1, 17.89], [6.6, 11.24, 18.73], [4.72, 5.62, 18.76], [6.59, 2.51, 19.61], [4.72, 8.14, 19.65], [4.71, 10.63, 20.5], [6.59, 5.01, 20.58], [4.7, 1.85, 21.37], [6.58, 7.5, 21.42], [6.58, 10.01, 22.24], [4.7, 4.34, 22.27], [8.45, 9.99, 2.7], [10.33, 4.39, 2.74], [10.33, 1.88, 3.56], [8.45, 7.5, 3.61], [10.33, 10.68, 4.4], [8.45, 5.0, 4.5], [8.45, 2.54, 5.34], [10.33, 8.17, 5.35], [8.45, 0.02, 6.18], [10.32, 5.63, 6.25], [8.44, 8.77, 7.06], [10.32, 3.11, 7.16], [10.33, 0.65, 7.94], [8.43, 6.28, 8.04], [10.34, 9.4, 8.81], [8.44, 3.8, 8.92], [8.4, 1.28, 9.54], [10.32, 6.94, 9.72], [10.31, 4.51, 10.45], [8.53, 10.06, 10.53], [8.41, 7.69, 11.44], [10.4, 2.57, 11.9], [10.41, 10.6, 12.3], [10.37, 5.04, 12.78], [10.38, 7.56, 13.29], [8.54, 1.99, 13.58], [8.46, 4.39, 14.4], [10.39, 9.95, 14.52], [10.39, 1.25, 15.25], [8.49, 6.85, 15.24], [8.53, 9.33, 16.13], [10.37, 3.78, 16.24], [8.5, 0.59, 16.96], [10.37, 6.25, 17.02], [10.37, 8.72, 17.86], [8.49, 3.1, 17.9], [10.37, 11.23, 18.74], [8.48, 5.63, 18.78], [10.36, 2.5, 19.62], [8.48, 8.14, 19.65], [8.47, 10.63, 20.5], [10.35, 5.01, 20.58], [8.47, 1.85, 21.37], [10.34, 7.5, 21.41], [10.35, 10.01, 22.24], [8.46, 4.34, 22.27], [2.45, 10.92, 12.21], [5.36, 10.42, 12.71]]}, "notes_on_the_results": {"doubts": ["For the Si interstitial, at the boundary: its route along [11-4] passes a form with an atom on another element's site, and such routes weren't sought systematically.", "For the Si interstitial, in the perfect crystal: its lowest form has an atom on another element's site, and might come apart."]}, "run_times": ["search for forms and paths on the learned potential PET-MAD (253 atoms): 23,400 s on 16 vCPUs (AMD EPYC).", "r²SCAN relaxations of forms, paths and saddles in the DFT code, 25 runs (253 atoms): 131 to 2,738 s each on 16 vCPUs (AMD EPYC, Intel Xeon).", "search for forms and paths on the learned potential PET-MAD, 10 runs (97 to 253 atoms): 2 to 1,182 s each on 8 vCPUs (AMD EPYC, Intel Xeon).", "r²SCAN single point, with a search for lower electronic states, in the DFT code, 16 runs (253 atoms): 674 to 1,842 s each on 32 vCPUs (AMD EPYC, Intel Xeon).", "PBEsol stresses of the perfect crystal, for its lattice, in the DFT code (3 atoms): 6 s on 16 vCPUs (AMD EPYC).", "PBEsol single point, with a search for lower electronic states, in the DFT code, 5 runs (253 atoms): 33 to 39 s each on one H100.", "RPBE stresses of the perfect crystal, for its lattice, in the DFT code (3 atoms): 6 s on 16 vCPUs (AMD EPYC).", "RPBE single point, with a search for lower electronic states, in the DFT code, 6 runs (252 to 253 atoms): 33 to 37 s each on one H100.", "r²SCAN single point, with a search for lower electronic states, in the DFT code (252 atoms): 60 s on one H200.", "PBEsol single point, with a search for lower electronic states, in the DFT code (252 atoms): 29 s on one H200.", "r²SCAN relaxations of forms, paths and saddles in the DFT code, 4 runs (97 atoms): 170 to 357 s each on 8 vCPUs (AMD EPYC, Intel Xeon).", "r²SCAN single point, with a search for lower electronic states, in the DFT code, 6 runs (96 to 97 atoms): 333 to 702 s each on 8 vCPUs (AMD EPYC).", "PBEsol single point, with a search for lower electronic states, in the DFT code, 3 runs (96 to 97 atoms): 149 to 208 s each on 8 vCPUs (AMD EPYC).", "RPBE single point, with a search for lower electronic states, in the DFT code, 3 runs (96 to 97 atoms): 137 to 259 s each on 8 vCPUs (AMD EPYC, Intel Xeon).", "r²SCAN relaxation (97 atoms): 82 s on 8 vCPUs (AMD EPYC).", "r²SCAN relaxation (325 atoms): 16 s on one H100.", "r²SCAN single point, with a search for lower electronic states, in the DFT code, 2 runs (324 to 325 atoms): 81 to 88 s each on one H100."]}